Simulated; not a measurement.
{"series": "Zn at the Σ5 (310)[001] symmetric tilt boundary of bcc metals", "what_changes": "the host", "about": "These values are gathered from the members' own records, and the series may have further members that aren't given here. A pair of members is compared in the methods that have both. The methods disagree on it if two put it in opposite orders, each by more than any stated margin, and it's otherwise too close to tell if one is within that margin. Signs are counted likewise. A percentage is null where the mean size is within the margin. Agreement between methods doesn't show that they're right.", "quantities": [{"quantity": "segregation energy, in eV: the guest's lowest form at the boundary less its lowest in the bulk, so negative where it's bound", "methods_and_checks": ["r²SCAN relaxations, from a learned potential's search, with the other methods as single points on those structures, scaled to their own lattices. They're at 0 K, with one guest in a small periodic cell. In our tests on 14 cases in metals, twice the area moved the lowest segregation energy by 0.04 eV on average (6% of the mean size, and at most 0.20 eV), and the change in the work of separation by 0.05 eV on average (5% of the mean size, and at most 0.39 eV). Harder searches on other potentials found a form over 0.05 eV lower, in the bulk or at the boundary, in none of 40 random cases, and on the faces in 1 of 40. This sort missed its lab check, of segregation energies in metals. Differences between guests' enthalpies in one metal were off by 0.43 eV, or 139% of their measured size. The median of three of our higher-energy boundaries stood for a polycrystal. Ours is the lowest site's energy at 0 K, while a measurement is made hot, and averages over many sites."], "members": [{"member": "Mo", "r²SCAN": -0.36, "PBEsol": -0.3, "RPBE": -0.3}, {"member": "W", "r²SCAN": -0.61, "PBEsol": -0.55, "RPBE": -0.52}], "agreement": {"margin": 0.05, "all methods": {"on_each_member's_sign": {"agree": 2, "disagree": 0}, "on_each_pair's_order": {"agree": 1, "disagree": 0}}, "PBEsol against r²SCAN": {"on_each_member's_sign": {"agree": 2, "disagree": 0}, "on_each_pair's_order": {"agree": 1, "disagree": 0}, "mean_difference": 0.06, "mean_absolute_difference_as_percent_of_the_mean_size": 12.4, "mean_absolute_difference_in_changes_between_members_as_percent_of_their_mean_size": 0.0}, "RPBE against r²SCAN": {"on_each_member's_sign": {"agree": 2, "disagree": 0}, "on_each_pair's_order": {"agree": 1, "disagree": 0}, "mean_difference": 0.075, "mean_absolute_difference_as_percent_of_the_mean_size": 15.5, "mean_absolute_difference_in_changes_between_members_as_percent_of_their_mean_size": 12.0}}}, {"quantity": "change in the ideal work of separation, in eV for each guest, when the boundary is parted into two free faces, with the guest in its lowest form on or just under either face", "methods_and_checks": ["r²SCAN relaxations, from a learned potential's search, with the other methods as single points on those structures, scaled to their own lattices. They're at 0 K, with one guest in a small periodic cell. In our tests on 14 cases in metals, twice the area moved the lowest segregation energy by 0.04 eV on average (6% of the mean size, and at most 0.20 eV), and the change in the work of separation by 0.05 eV on average (5% of the mean size, and at most 0.39 eV). Harder searches on other potentials found a form over 0.05 eV lower, in the bulk or at the boundary, in none of 40 random cases, and on the faces in 1 of 40. This sort passed its lab check, of the sign of a guest's effect on cohesion in metals. Most of those measurements are loose, and the size of the change is unchecked."], "members": [{"member": "Mo", "r²SCAN": -1.39, "PBEsol": -1.42, "RPBE": -1.41}, {"member": "W", "r²SCAN": -1.9, "PBEsol": -1.86, "RPBE": -1.88}], "agreement": {"margin": 0.05, "all methods": {"on_each_member's_sign": {"agree": 2, "disagree": 0}, "on_each_pair's_order": {"agree": 1, "disagree": 0}}, "PBEsol against r²SCAN": {"on_each_member's_sign": {"agree": 2, "disagree": 0}, "on_each_pair's_order": {"agree": 1, "disagree": 0}, "mean_difference": 0.005, "mean_absolute_difference_as_percent_of_the_mean_size": 2.1, "mean_absolute_difference_in_changes_between_members_as_percent_of_their_mean_size": 13.7}, "RPBE against r²SCAN": {"on_each_member's_sign": {"agree": 2, "disagree": 0}, "on_each_pair's_order": {"agree": 1, "disagree": 0}, "mean_difference": 0.0, "mean_absolute_difference_as_percent_of_the_mean_size": 1.2, "mean_absolute_difference_in_changes_between_members_as_percent_of_their_mean_size": 7.8}}}]}